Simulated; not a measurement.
{"reaction": "Ti(N(CH3)2)3Cp + SiH4 → Ti(N(CH3)2)2(SiH3)Cp + HN(CH3)2", "what": "Silylation in the gas: the SiH3 of SiH4 takes the place of N(CH3)2 on Ti, and that leaves with its H.", "abbreviations": {"Cp": "cyclopentadienyl, C5H5"}, "about": "One reaction of two uncharged molecules in the gas. The first is a precursor for atomic layer or chemical vapour deposition, a fragment of one or the product of its earlier exchanges, and the other a co-reactant, etchant, by-product or radical that it may meet. Such reactions run where doses overlap, and are only analogues of those on a surface. The reaction was listed by rule, so the same pair may react faster in another way, and its molecules may never have been made. Each is taken as a monomer, though some, such as BH3 and many of Al's, dimerise. Formulas show which atoms are joined, and no multiple bonds.", "method": {"program": "PySCF 2.15.1, in Gaussian basis sets with density fitting. Elements beyond Kr have scalar-relativistic core potentials, and lighter ones no relativity.", "search": "The learned potential OrbMol-v2 searched each molecule's shapes, conformers and spins. It sought the path from random guesses with the bonds half made, and by drawing the free molecules together, and followed each saddle down on both sides. Isomers of one complex are taken to interconvert freely.", "structures": "The lowest few forms of each molecule and the lowest path's saddles were relaxed in ωB97X-D3(BJ), in def2-TZVP with def2-SVP on C and H. So were that path's intermediates, and the reactants' complex and the deepest one where the potential binds them by over 34 kJ/mol, in one whole spin. That functional also gave the harmonic vibrations (by finite differences), the dipoles, the Mayer bond orders and the Hirshfeld charges, whose free atoms are spherical, spin-restricted Hartree–Fock ones.", "energies": "Single points on those structures in def2-TZVPD, with no counterpoise correction. ωB97M-V is the main method, and each molecule has the spin that is lowest in it. Open shells are unrestricted, and so is a singlet saddle, pair's complex or molecule with a partly filled d shell, where ωB97X-D3(BJ) finds that lower. Those states were tested for stability only in that functional, from which the others start. The d⁰ molecules of Cr, Ru and Os were tested too, unless a doubt says otherwise, but are taken as open shells only where all four functionals prefer that by 8 kJ/mol or more, since exact exchange favours it. Other singlet molecules are restricted and untested. r²SCAN has no exact exchange, and usually puts barriers too low. Spin–orbit coupling is left out, but for the levels of free O, OH and halogen atoms, which are from separate first-order PBE0 runs in our DFT code.", "thermal_terms": "Ideal gases at 1 bar, of rigid rotors with unscaled harmonic vibrations, each in one conformer. The entropy of modes under about 100 cm⁻¹ is damped by Grimme's formula. All the methods share these terms.", "rates": "Transition-state theory from the free reactants over each saddle, with Eckart's tunnelling. That is in series with their meeting, as hard spheres 5 Å across, and with the products' parting, by detailed balance with such a meeting (or for a single product, with its falling apart at kT/h). They're forward rates, in the limit of high pressure, with any complex in a steady state. An error of 10 kJ/mol changes one eightfold at 300 °C. The shared entropies' error can be tenfold too, and isn't in the spread."}, "known_errors": ["Against measurements on small molecules, ωB97M-V missed three of our five marks. Its reaction enthalpies are off by 7 kJ/mol on average (8%) in 27 cases with no transition metal, which passed, and by 20 (24%) in 14 with one, which missed. Its 16 rates of abstraction are off threefold on average, which passed. Its 12 other rates are off twentyfold, and their changes between like cases by 106%, which missed. The worst are its only two of transition metals: Ti(NMe2)4 with NH3 is ten million times too slow, for no known reason, and Fe(CO)4 with H2, which changes spin, 20,000 times too fast. Its 20 activation energies are off by 7 kJ/mol (42%), which missed. In that order CCSD(T), which lacks that Ti case, is off by 6%, 16%, elevenfold, eightfold and 21%. Four more cases have no calculated rate. Nearly all the rates are of silanes and germanes, and none is of Mo, W, Ru, Rh or Ir, nor of an exchange between centres, a silylation, an addition to an oxo or a transfer of O.", "In 47 random cases with a rate, most of them small, a separate search from other random starts gave one over ten times higher in 1 (2%), by 300,000 times, and over ten times lower in 2.", "DFT refines only the potential's lowest saddle for a stage, unless that fails. "], "molecules": {"Ti(N(CH3)2)3Cp": {"spin": "singlet", "reacting_bonds": ["Ti–N 1.91 Å, order 1.00"], "dipole_D": 0.39, "symmetry_number": 1}, "SiH4": {"spin": "singlet", "reacting_bonds": ["H–Si 1.48 Å, order 0.96"], "dipole_D": 0.0, "symmetry_number": 12}, "Ti(N(CH3)2)2(SiH3)Cp": {"spin": "singlet", "reacting_bonds": ["Ti–Si 2.55 Å, order 0.89"], "dipole_D": 3.33, "symmetry_number": 1}, "HN(CH3)2": {"spin": "singlet", "reacting_bonds": ["H–N 1.01 Å, order 0.98"], "dipole_D": 1.07, "symmetry_number": 1}}, "reaction_enthalpy_at_298_K_kJ_mol": {"ωB97M-V": 53.4, "PW6B95-D3(BJ)": 50.4, "PBE0-D3(BJ)": 45.2, "r²SCAN-D4": 64.1, "range": "18.9 kJ/mol, 35% of their mean size", "signs": "agree"}, "of_which_zero_point_kJ_mol": 12.0, "reaction_entropy_at_298_K_J_mol_K": 29.5, "ωB97M-V_reaction_free_energy_at_1_bar_kJ_mol": {"100 °C": 42.1, "200 °C": 38.8, "300 °C": 35.5, "400 °C": 32.2}, "paths": [{"whole_spin": "singlet", "tries": 224, "path": "The lowest found. A lower one may exist.", "stages": [{"imaginary_mode_cm-1": "658i", "enthalpy_over_the_free_reactants_at_298_K_kJ_mol": {"ωB97M-V": 123.1, "PW6B95-D3(BJ)": 114.7, "PBE0-D3(BJ)": 105.5, "r²SCAN-D4": 114.9, "range": "17.6 kJ/mol, 15% of their mean size", "signs": "agree"}, "of_which_zero_point_kJ_mol": 2.4, "entropy_at_298_K_J_mol_K": -150.9, "parting": ["Ti–N 2.13 Å, order 0.59", "H–Si 2.00 Å, order 0.64"], "forming": ["Ti–Si 3.76 Å, order 0.11", "H–N 1.20 Å, order 0.47"], "charge_on_the_first_reactants_atoms_e": 0.41, "structure_Å": "Ti 0.00 0.00 0.00; C 0.20 2.26 1.50; H 0.53 2.23 2.55; H -0.85 1.93 1.48; H 0.23 3.30 1.14; N 1.04 1.40 0.67; C 2.42 1.81 0.76; H 2.52 2.89 0.52; H 3.05 1.26 0.05; H 2.81 1.64 1.78; C -2.17 0.22 -1.88; H -1.95 0.07 -2.96; H -3.13 0.76 -1.81; H -2.32 -0.78 -1.43; N -1.11 0.94 -1.21; C -0.87 2.24 -1.80; H -1.79 2.87 -1.76; H -0.07 2.76 -1.27; H -0.58 2.16 -2.86; C -2.73 0.21 1.44; H -2.53 1.23 1.08; H -3.57 -0.18 0.85; H -3.04 0.26 2.50; N -1.55 -0.66 1.30; C -1.98 -2.05 1.46; H -2.65 -2.14 2.34; H -1.11 -2.69 1.65; H -2.53 -2.41 0.58; C 2.07 -1.20 0.04; H 2.84 -0.92 0.75; C 1.85 -0.66 -1.26; H 2.45 0.10 -1.75; C 0.71 -1.29 -1.82; H 0.29 -1.09 -2.80; C 0.20 -2.19 -0.85; H -0.69 -2.80 -0.96; C 1.04 -2.13 0.30; H 0.92 -2.67 1.23; Si 0.58 -0.67 3.66; H 0.36 -0.40 5.13; H 1.21 -2.05 3.71; H 1.82 0.17 3.40; H -0.83 -0.52 2.25"}]}], "rates": {"°C": [100, 200, 300, 400], "log10_rate_constant_cm3_per_molecule_and_s": {"ωB97M-V": [-31.4, -27.6, -25.1, -23.3], "PW6B95-D3(BJ)": [-30.2, -26.7, -24.4, -22.7], "PBE0-D3(BJ)": [-29.0, -25.7, -23.5, -22.0], "r²SCAN-D4": [-30.3, -26.7, -24.4, -22.7], "range": [2.4, 1.9, 1.6, 1.3]}, "ωB97M-V_log10_chance_per_collision": [-22.0, -18.3, -15.8, -14.1], "ωB97M-V_limited_at_300_°C_by": "a saddle", "ωB97M-V_tunnelling_factor_at_the_highest_saddle": [1.3, 1.2, 1.1, 1.1]}, "run_times": ["search over shapes, conformers and spins, with the learned potential OrbMol-v2, 2 runs (33 to 38 atoms): 283 to 296 s each on 16 vCPUs (AMD EPYC).", "ωB97X-D3(BJ) relaxations and vibrations, and single points in four functionals, in PySCF, 2 runs (33 to 38 atoms): 3,991 to 7,321 s each on 16 vCPUs (AMD EPYC).", "search over shapes, conformers and spins, with the learned potential OrbMol-v2, 2 runs (5 to 10 atoms): 13 to 25 s each on 4 vCPUs (AMD EPYC, Intel Xeon).", "ωB97X-D3(BJ) relaxations and vibrations, and single points in four functionals, in PySCF, 2 runs (5 to 10 atoms): 24 to 95 s each on 4 vCPUs (AMD EPYC).", "search for a reaction's path, with the learned potential OrbMol-v2 (43 atoms): 4,898 s on 16 vCPUs (AMD EPYC).", "ωB97X-D3(BJ) saddle search and vibrations, and single points in four functionals, in PySCF (43 atoms): 11,375 s on 32 vCPUs (AMD EPYC).", "search for a reaction's path, with the learned potential OrbMol-v2 (43 atoms): 3,950 s on 32 vCPUs (AMD EPYC)."]}